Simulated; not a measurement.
{"reaction": "Ru(C6H6) + HF → RuH(C6H6)F", "what": "Oxidative addition in the gas: the metal inserts into the F–H bond of HF.", "abbreviations": {"C6H6": "benzene, C6H6"}, "about": "One reaction of two uncharged molecules in the gas. The first is a precursor for atomic layer or chemical vapour deposition, a fragment of one or the product of its earlier exchanges, and the other a co-reactant, etchant, by-product or radical that it may meet. Such reactions run where doses overlap, and are only analogues of those on a surface. The reaction was listed by rule, so the same pair may react faster in another way, and its molecules may never have been made. Each is taken as a monomer, though some, such as BH3 and many of Al's, dimerise. Formulas show which atoms are joined, and no multiple bonds.", "method": {"program": "PySCF 2.15.1, in Gaussian basis sets with density fitting. Elements beyond Kr have scalar-relativistic core potentials, and lighter ones no relativity.", "search": "The learned potential OrbMol-v2 searched each molecule's shapes, conformers and spins. It sought the path from random guesses with the bonds half made, and by drawing the free molecules together, and followed each saddle down on both sides. Isomers of one complex are taken to interconvert freely.", "structures": "The lowest few forms of each molecule and the lowest path's saddles were relaxed in ωB97X-D3(BJ), in def2-TZVP with def2-SVP on C and H. So were that path's intermediates, and the reactants' complex and the deepest one where the potential binds them by over 34 kJ/mol, in one whole spin. That functional also gave the harmonic vibrations (by finite differences), the dipoles, the Mayer bond orders and the Hirshfeld charges, whose free atoms are spherical, spin-restricted Hartree–Fock ones. A structure that is marked as repeated is ωB97X-V's instead, as are its vibrations.", "energies": "Single points on those structures in def2-TZVPD, with no counterpoise correction. ωB97M-V is the main method, and each molecule has the spin that is lowest in it. Open shells are unrestricted, and so is a singlet saddle, pair's complex or molecule with a partly filled d shell, where ωB97X-D3(BJ) finds that lower. Those states were tested for stability only in that functional, from which the others start. The d⁰ molecules of Cr, Ru and Os were tested too, unless a doubt says otherwise, but are taken as open shells only where all four functionals prefer that by 8 kJ/mol or more, since exact exchange favours it. Other singlet molecules are restricted and untested. r²SCAN has no exact exchange, and usually puts barriers too low. Spin–orbit coupling is left out, but for the levels of free O, OH and halogen atoms, which are from separate first-order PBE0 runs in our DFT code.", "CCSD(T)": "On restricted Hartree–Fock orbitals with a frozen core, in def2-TZVPP, plus MP2's change on going to def2-QZVPP. It isn't extrapolated to a complete basis. Transition metals' outer s and p shells, and the d shells of Ga to Br and In to I, are correlated in these valence bases with no counterpoise correction, which overbinds their saddles and complexes (by up to 26 kJ/mol, or 39%, in a few tests in MP2).", "thermal_terms": "Ideal gases at 1 bar, of rigid rotors with unscaled harmonic vibrations, each in one conformer. The entropy of modes under about 100 cm⁻¹ is damped by Grimme's formula. All the methods share these terms.", "rates": "Transition-state theory from the free reactants over each saddle, with Eckart's tunnelling. That is in series with their meeting, as hard spheres 5 Å across, and with the products' parting, by detailed balance with such a meeting (or for a single product, with its falling apart at kT/h). They're forward rates, in the limit of high pressure, with any complex in a steady state. An error of 10 kJ/mol changes one eightfold at 300 °C. The shared entropies' error can be tenfold too, and isn't in the spread."}, "known_errors": ["Against measurements on small molecules, ωB97M-V missed three of our five marks. Its reaction enthalpies are off by 7 kJ/mol on average (8%) in 27 cases with no transition metal, which passed, and by 20 (24%) in 14 with one, which missed. Its 16 rates of abstraction are off threefold on average, which passed. Its 12 other rates are off twentyfold, and their changes between like cases by 106%, which missed. The worst are its only two of transition metals: Ti(NMe2)4 with NH3 is ten million times too slow, for no known reason, and Fe(CO)4 with H2, which changes spin, 20,000 times too fast. Its 20 activation energies are off by 7 kJ/mol (42%), which missed. In that order CCSD(T), which lacks that Ti case, is off by 6%, 16%, elevenfold, eightfold and 21%. Four more cases have no calculated rate. Nearly all the rates are of silanes and germanes, and none is of Mo, W, Ru, Rh or Ir, nor of an exchange between centres, a silylation, an addition to an oxo or a transfer of O.", "In 47 random cases with a rate, most of them small, a separate search from other random starts gave one over ten times higher in 1 (2%), by 300,000 times, and over ten times lower in 2.", "DFT refines only the potential's lowest saddle for a stage, unless that fails. "], "molecules": {"Ru(C6H6)": {"repeated": "So it was repeated in ωB97X-V, which gave any structure and vibrations here. ", "spin": "triplet", "other_spins_over_it_kJ_mol": {"singlet, as one determinant that mixes spins (⟨S²⟩ is 1.01 in ωB97M-V), so the pure spin's gap can be twice this": {"ωB97M-V": 33.9, "PW6B95-D3(BJ)": 31.0, "PBE0-D3(BJ)": 33.7, "r²SCAN-D4": 37.4}}, "charges_e": ["Ru +0.20"], "dipole_D": 0.64, "symmetry_number": 6}, "HF": {"spin": "singlet", "reacting_bonds": ["F–H 0.93 Å, order 0.97"], "charges_e": ["F -0.22"], "dipole_D": 1.9, "symmetry_number": 1}, "RuH(C6H6)F": {"spin": "singlet", "reacting_bonds": ["Ru–F 1.92 Å, order 0.66", "Ru–H 1.60 Å, order 0.93"], "charges_e": ["Ru +0.38"], "dipole_D": 5.82, "symmetry_number": 1}}, "the_parted_bond_in_the_product": "F–H 2.48 Å, order 0.00", "reaction_enthalpy_at_298_K_kJ_mol": {"ωB97M-V": -151.9, "PW6B95-D3(BJ)": -152.4, "PBE0-D3(BJ)": -150.3, "r²SCAN-D4": -193.8, "CCSD(T)": -165.5, "range": "43.5 kJ/mol, 27% of their mean size", "signs": "agree"}, "of_which_zero_point_kJ_mol": 6.8, "reaction_entropy_at_298_K_J_mol_K": -136.5, "ωB97M-V_reaction_free_energy_at_1_bar_kJ_mol": {"100 °C": -100.6, "200 °C": -86.2, "300 °C": -71.8, "400 °C": -57.5}, "paths": [{"whole_spin": "singlet", "tries": 240, "path": "The lowest found, which DFT didn't confirm whole, so it has no rate. A lower one may exist.", "stages": [{"repeated": "So it was repeated in ωB97X-V, which gave any structure and vibrations here.", "no_saddle_in_DFT": "The potential has one between the reactants' complex and the product. DFT converged one from it, but its descents didn't reach those minima.", "electronic_energy_of_the_potentials_saddle_over_the_free_reactants_kJ_mol": {"ωB97M-V": 45.3, "PW6B95-D3(BJ)": 42.8, "PBE0-D3(BJ)": 44.8, "r²SCAN-D4": 22.9, "range": "22.4 kJ/mol, 58% of their mean size", "signs": "agree"}}]}, {"whole_spin": "triplet", "tries": 176, "path": "The lowest found. A lower one may exist.", "stages": [{"saddle_between": "the reactants' complex and the product, by descents in DFT", "imaginary_mode_cm-1": "1053i", "enthalpy_over_the_free_reactants_at_298_K_kJ_mol": {"ωB97M-V": 34.7, "PW6B95-D3(BJ)": 33.8, "PBE0-D3(BJ)": 28.7, "r²SCAN-D4": -6.9, "CCSD(T)": 33.5, "range": "41.6 kJ/mol, 151% of their mean size", "signs": "differ"}, "of_which_zero_point_kJ_mol": -5.7, "entropy_at_298_K_J_mol_K": -95.1, "parting": ["F–H 1.33 Å, order 0.31"], "forming": ["Ru–F 2.14 Å, order 0.40", "Ru–H 1.63 Å, order 0.60"], "charge_on_the_first_reactants_atoms_e": 0.24, "spin_on_them": 1.83, "structure_Å": "Ru 0.00 0.00 0.00; C -1.67 -1.56 -0.05; H -1.79 -2.45 0.57; C -0.93 -1.64 -1.26; H -0.50 -2.59 -1.58; C -0.74 -0.47 -2.03; H -0.15 -0.52 -2.95; C -1.30 0.78 -1.61; H -1.14 1.68 -2.21; C -2.07 0.85 -0.42; H -2.51 1.79 -0.10; C -2.24 -0.33 0.36; H -2.79 -0.27 1.30; F 2.02 0.60 0.37; H 1.32 0.58 -0.76"}]}], "rates": {"whole_spin": "triplet", "caution": "The singlet path has no rate, and may lie lower, so the real rate may be far higher than the one given.", "°C": [100, 200, 300, 400], "log10_rate_constant_cm3_per_molecule_and_s": {"ωB97M-V": [-16.0, -14.9, -14.2, -13.7], "PW6B95-D3(BJ)": [-15.8, -14.8, -14.1, -13.6], "PBE0-D3(BJ)": [-15.1, -14.3, -13.7, -13.2], "r²SCAN-D4": [-10.5, -10.6, -10.6, -10.6], "CCSD(T)": [-15.8, -14.8, -14.1, -13.6], "range": [5.5, 4.3, 3.6, 3.1]}, "ωB97M-V_log10_chance_per_collision": [-6.7, -5.7, -5.0, -4.5], "ωB97M-V_limited_at_300_°C_by": "a saddle", "ωB97M-V_tunnelling_factor_at_the_highest_saddle": [2.1, 1.6, 1.4, 1.2]}, "doubts": ["A single product has to lose its energy in collisions, so at a reactor's low pressure the rate can be far lower, or the product may fall apart in another way.", "The singlet path has no rate, and may lie lower, so the real rate may be far higher than the one given.", "Some of these results are doubtful; see the notes after them."], "notes_on_the_results": {"doubts": ["The rate is the triplet path's, which the products in their lowest spins can reach only by a change of spin. That crossing wasn't calculated, and can make it far slower, unless they can first form in that spin at little cost."]}, "run_times": ["search over shapes, conformers and spins, with the learned potential OrbMol-v2, 3 runs (2 to 15 atoms): 12 to 73 s each on 4 vCPUs (AMD EPYC).", "ωB97X-D3(BJ) relaxations and vibrations, and single points in four functionals, in PySCF, 2 runs (13 to 15 atoms): 1,203 to 3,256 s each on 8 vCPUs (AMD EPYC).", "ωB97X-D3(BJ) relaxations and vibrations, and single points in four functionals, in PySCF (2 atoms): 10 s on 4 vCPUs (AMD EPYC).", "search for a reaction's path, with the learned potential OrbMol-v2, 4 runs (15 atoms): 301 to 488 s each on 16 vCPUs (AMD EPYC, Intel Xeon).", "ωB97X-D3(BJ) saddle search and vibrations, and single points in four functionals, in PySCF, 2 runs (15 atoms): 2,300 to 10,468 s each on 8 vCPUs (AMD EPYC, Intel Xeon).", "ωB97X-V saddle search and vibrations, and single points in four functionals, in PySCF (15 atoms): 9,208 s on 16 vCPUs (AMD EPYC).", "CCSD(T) in a triple-zeta basis, and MP2 in that and a quadruple-zeta one, in PySCF, 3 runs (13 to 15 atoms): 2,416 to 19,458 s each on 32 vCPUs (AMD EPYC, Intel Xeon).", "ωB97X-V relaxations and vibrations, and single points in four functionals, in PySCF (13 atoms): 893 s on 16 vCPUs (AMD EPYC).", "CCSD(T) in a triple-zeta basis, and MP2 in that and a quadruple-zeta one, in PySCF (2 atoms): 4 s on 4 vCPUs (AMD EPYC)."]}